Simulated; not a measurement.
{"formula": "CaPt2Ga5", "space_group": "Immm", "property": "Bader charges", "method": {"name": "r²SCAN, with Bader's analysis of the density", "program": "our DFT code", "known_error": "In our tests on over 100 crystals, our DFT code's and VASP's mean charges of an element differed by 0.01 e in the median, and by about 0.3 e at most, in perchlorates, where our DFT code's match a calculation with all the electrons."}, "notes": ["A Bader charge is not an oxidation state: in a salt it's usually smaller, and in an alloy it also counts how the atoms share the space.", "Our own script averages the atoms' charges, and gives any maximum of the density on a bond between two like atoms of a non-metal or metalloid to those atoms.", "Electrons between the atoms, as in an electride, count as an atom's unless the density has a maximum there.", "The values leave out spin–orbit coupling."], "values": {"mean_charges_e": {"Ca": 1.45, "Pt": -1.5, "Ga": 0.31}, "mean_basin_volumes_Å3": {"Ca": 14.3, "Pt": 25.0, "Ga": 16.2}}, "structure": {"cell": {"a": 3.976, "b": 7.389, "c": 9.894}, "sites": [["Ca", "2a", 0, 0, 0], ["Pt", "4j", 0.5, 0, 0.2556], ["Ga", "2d", 0.5, 0, 0.5], ["Ga", "8l", 0, 0.1955, 0.3549]], "relaxed_in": "r²SCAN", "starting_structure": "a guess, made by putting other elements into a known structure and scaling its cell"}, "ground_state": {"method": "r²SCAN", "program": "our DFT code", "energy_above_hull_meV_per_atom": 48, "magnetic_order": "none"}, "run_times": {"this_property": ["Our DFT code, r²SCAN single point with Bader charges (8 atoms, 640 k-points): 38 s on 4 vCPUs (AMD EPYC)."]}}